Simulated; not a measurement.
{"formula": "La3ScS6", "space_group": "Pnnm", "property": "infrared spectrum", "method": {"name": "r²SCAN, from the harmonic vibrations at Γ and the Born charges", "program": "dft", "known_error": "In our tests of r²SCAN on 200 measured infrared and Raman lines of 41 crystals, half of the frequencies were within 1.6% and nine in ten within 7%, soft ones worst, but no intensity was compared with a measurement."}, "notes": ["By symmetry, the optical modes are 18Ag + 18B1g + 9B2g + 9B3g, seen in Raman spectra alone; 10B1u + 21B2u + 21B3u, seen in infrared spectra alone; and 11Au, seen in neither.", "Only a few kinds of bond are examined in naming a mode's motion, so it may also stretch others.", "The lines are at their harmonic, transverse frequencies. Stability away from Γ wasn't calculated. Intensities are areas, averaged over directions and for a mole of the formula as it's written. A relative one has the largest as 100, and is null where symmetry forbids the line. Brackets give the direction of the field that is absorbed. Only the main shares of the kinetic energy are given."], "caution": "The crystal's structure or ground state is in some doubt; see the notes after the results.", "structure": {"cell": {"a": 14.071, "b": 16.805, "c": 4.009}, "sites": [["La", "4g", 0.2466, 0.1012, 0], ["La", "4g", 0.3177, 0.8511, 0], ["La", "4g", 0.453, 0.2834, 0], ["Sc", "2a", 0, 0, 0], ["Sc", "2c", 0, 0.5, 0], ["S", "4g", 0.1046, 0.2468, 0], ["S", "4g", 0.1221, 0.894, 0], ["S", "4g", 0.1818, 0.4794, 0], ["S", "4g", 0.1851, 0.7111, 0], ["S", "4g", 0.4118, 0.5741, 0], ["S", "4g", 0.4791, 0.1008, 0]], "relaxed_in": "r²SCAN", "starting_structure": "a guess, made by putting other elements into another crystal's structure, and relaxing or resizing it with learned potentials"}, "values": {"infrared_active_lines": 52, "strongest_line_cm-1": 191, "its_intensity_km_per_mol": 1514, "total_intensity_km_per_mol": 6380, "highest_polar_longitudinal_frequency_cm-1": 396, "lines": [{"frequency_cm-1": 44, "symmetry": "B3u (∥ a)", "relative_intensity": 0, "raman_active": false, "kinetic_energy": "La 70%, S 26%"}, {"frequency_cm-1": 50, "symmetry": "Ag", "relative_intensity": null, "raman_active": true, "kinetic_energy": "La 80%, S 20%"}, {"frequency_cm-1": 54, "symmetry": "B2u (∥ b)", "relative_intensity": 0, "raman_active": false, "kinetic_energy": "La 71%, S 17%"}, {"frequency_cm-1": 56, "symmetry": "Au", "relative_intensity": null, "raman_active": false, "kinetic_energy": "La 63%, S 25%"}, {"frequency_cm-1": 56, "symmetry": "B2g", "relative_intensity": null, "raman_active": true, "kinetic_energy": "La 83%, S 17%"}, {"frequency_cm-1": 57, "symmetry": "Au", "relative_intensity": null, "raman_active": false, "kinetic_energy": "La 61%, S 23%, Sc 16%"}, {"frequency_cm-1": 63, "symmetry": "B3g", "relative_intensity": null, "raman_active": true, "kinetic_energy": "La 86%"}, {"frequency_cm-1": 64, "symmetry": "Ag", "relative_intensity": null, "raman_active": true, "kinetic_energy": "La 86%"}, {"frequency_cm-1": 65, "symmetry": "B3u (∥ a)", "relative_intensity": 2, "raman_active": false, "kinetic_energy": "La 68%, S 21%"}, {"frequency_cm-1": 71, "symmetry": "B2u (∥ b)", "relative_intensity": 0, "raman_active": false, "kinetic_energy": "La 65%, S 23%"}, {"frequency_cm-1": 71, "symmetry": "B1g", "relative_intensity": null, "raman_active": true, "kinetic_energy": "La 90%"}, {"frequency_cm-1": 72, "symmetry": "B3g", "relative_intensity": null, "raman_active": true, "kinetic_energy": "La 86%"}, {"frequency_cm-1": 72, "symmetry": "Ag", "relative_intensity": null, "raman_active": true, "kinetic_energy": "La 90%"}, {"frequency_cm-1": 72, "symmetry": "B2g", "relative_intensity": null, "raman_active": true, "kinetic_energy": "La 90%"}, {"frequency_cm-1": 76, "symmetry": "B1u (∥ c)", "relative_intensity": 0, "raman_active": false, "kinetic_energy": "La 46%, Sc 35%, S 18%"}, {"frequency_cm-1": 77, "symmetry": "Au", "relative_intensity": null, "raman_active": false, "kinetic_energy": "La 89%"}, {"frequency_cm-1": 78, "symmetry": "B1g", "relative_intensity": null, "raman_active": true, "kinetic_energy": "La 80%, S 20%"}, {"frequency_cm-1": 82, "symmetry": "B1u (∥ c)", "relative_intensity": 0, "raman_active": false, "kinetic_energy": "La 87%"}, {"frequency_cm-1": 85, "symmetry": "B3g", "relative_intensity": null, "raman_active": true, "kinetic_energy": "La 94%"}, {"frequency_cm-1": 87, "symmetry": "B2g", "relative_intensity": null, "raman_active": true, "kinetic_energy": "La 92%"}, {"frequency_cm-1": 89, "symmetry": "Au", "relative_intensity": null, "raman_active": false, "kinetic_energy": "Sc 69%, La 26%"}, {"frequency_cm-1": 89, "symmetry": "B1u (∥ c)", "relative_intensity": 2, "raman_active": false, "kinetic_energy": "La 48%, Sc 48%"}, {"frequency_cm-1": 91, "symmetry": "B2u (∥ b)", "relative_intensity": 2, "raman_active": false, "kinetic_energy": "La 84%"}, {"frequency_cm-1": 91, "symmetry": "B3u (∥ a)", "relative_intensity": 0, "raman_active": false, "kinetic_energy": "La 75%"}, {"frequency_cm-1": 101, "symmetry": "B2u (∥ b)", "relative_intensity": 0, "raman_active": false, "kinetic_energy": "La 80%, S 16%"}, {"frequency_cm-1": 104, "symmetry": "B3u (∥ a)", "relative_intensity": 0, "raman_active": false, "kinetic_energy": "La 68%, S 21%"}, {"frequency_cm-1": 106, "symmetry": "B1g", "relative_intensity": null, "raman_active": true, "kinetic_energy": "La 87%"}, {"frequency_cm-1": 107, "symmetry": "Au", "relative_intensity": null, "raman_active": false, "kinetic_energy": "Sc 52%, S 26%, La 21%"}, {"frequency_cm-1": 107, "symmetry": "B1u (∥ c)", "relative_intensity": 0, "raman_active": false, "kinetic_energy": "Sc 54%, S 27%, La 19%"}, {"frequency_cm-1": 109, "symmetry": "B1g", "relative_intensity": null, "raman_active": true, "kinetic_energy": "La 85%, S 15%"}, {"frequency_cm-1": 115, "symmetry": "Ag", "relative_intensity": null, "raman_active": true, "kinetic_energy": "La 81%, S 19%"}, {"frequency_cm-1": 117, "symmetry": "B2u (∥ b)", "relative_intensity": 0, "raman_active": false, "kinetic_energy": "S 41%, Sc 30%, La 29%"}, {"frequency_cm-1": 120, "symmetry": "B1g", "relative_intensity": null, "raman_active": true, "kinetic_energy": "La 87%"}, {"frequency_cm-1": 126, "symmetry": "B3u (∥ a)", "relative_intensity": 8, "raman_active": false, "kinetic_energy": "La 43%, S 32%, Sc 25%"}, {"frequency_cm-1": 126, "symmetry": "B1g", "relative_intensity": null, "raman_active": true, "kinetic_energy": "La 69%, S 31%"}, {"frequency_cm-1": 133, "symmetry": "B3u (∥ a)", "relative_intensity": 8, "raman_active": false, "kinetic_energy": "La 49%, S 37%"}, {"frequency_cm-1": 135, "symmetry": "B2u (∥ b)", "relative_intensity": 10, "raman_active": false, "kinetic_energy": "La 51%, S 42%"}, {"frequency_cm-1": 137, "symmetry": "Ag", "relative_intensity": null, "raman_active": true, "kinetic_energy": "La 93%"}, {"frequency_cm-1": 148, "symmetry": "Ag", "relative_intensity": null, "raman_active": true, "kinetic_energy": "La 63%, S 37%"}, {"frequency_cm-1": 155, "symmetry": "B2u (∥ b)", "relative_intensity": 17, "raman_active": false, "kinetic_energy": "S 52%, La 37%"}, {"frequency_cm-1": 155, "symmetry": "B3u (∥ a)", "relative_intensity": 2, "raman_active": false, "kinetic_energy": "S 54%, La 26%, Sc 20%"}, {"frequency_cm-1": 159, "symmetry": "Au", "relative_intensity": null, "raman_active": false, "kinetic_energy": "S 75%, La 19%"}, {"frequency_cm-1": 159, "symmetry": "B1u (∥ c)", "relative_intensity": 23, "raman_active": false, "kinetic_energy": "S 81%"}, {"frequency_cm-1": 161, "symmetry": "Ag", "relative_intensity": null, "raman_active": true, "kinetic_energy": "S 76%, La 24%"}, {"frequency_cm-1": 163, "symmetry": "B2u (∥ b)", "relative_intensity": 3, "raman_active": false, "kinetic_energy": "S 63%, Sc 19%, La 18%"}, {"frequency_cm-1": 164, "symmetry": "B3u (∥ a)", "relative_intensity": 0, "raman_active": false, "kinetic_energy": "S 57%, La 37%"}, {"frequency_cm-1": 169, "symmetry": "B2g", "relative_intensity": null, "raman_active": true, "kinetic_energy": "S 91%"}, {"frequency_cm-1": 169, "symmetry": "B3g", "relative_intensity": null, "raman_active": true, "kinetic_energy": "S 90%"}, {"frequency_cm-1": 169, "symmetry": "B1g", "relative_intensity": null, "raman_active": true, "kinetic_energy": "S 82%, La 18%"}, {"frequency_cm-1": 171, "symmetry": "B3u (∥ a)", "relative_intensity": 0, "raman_active": false, "kinetic_energy": "S 64%, La 23%"}, {"frequency_cm-1": 175, "symmetry": "B2u (∥ b)", "relative_intensity": 13, "raman_active": false, "kinetic_energy": "S 73%, La 20%"}, {"frequency_cm-1": 175, "symmetry": "B1g", "relative_intensity": null, "raman_active": true, "kinetic_energy": "S 83%, La 17%"}, {"frequency_cm-1": 175, "symmetry": "B3u (∥ a)", "relative_intensity": 40, "raman_active": false, "kinetic_energy": "S 68%, La 19%"}, {"frequency_cm-1": 177, "symmetry": "Ag", "relative_intensity": null, "raman_active": true, "kinetic_energy": "S 67%, La 33%"}, {"frequency_cm-1": 183, "symmetry": "B2u (∥ b)", "relative_intensity": 4, "raman_active": false, "kinetic_energy": "S 54%, La 28%, Sc 18%"}, {"frequency_cm-1": 188, "symmetry": "B1g", "relative_intensity": null, "raman_active": true, "kinetic_energy": "S 94%"}, {"frequency_cm-1": 189, "symmetry": "Ag", "relative_intensity": null, "raman_active": true, "kinetic_energy": "S 90%"}, {"frequency_cm-1": 191, "symmetry": "B1u (∥ c)", "relative_intensity": 100, "raman_active": false, "kinetic_energy": "S 79%", "motion": "stretches Sc–S"}, {"frequency_cm-1": 195, "symmetry": "B2g", "relative_intensity": null, "raman_active": true, "kinetic_energy": "S 87%"}, {"frequency_cm-1": 195, "symmetry": "Au", "relative_intensity": null, "raman_active": false, "kinetic_energy": "S 80%, Sc 17%", "motion": "stretches Sc–S"}, {"frequency_cm-1": 197, "symmetry": "B2u (∥ b)", "relative_intensity": 6, "raman_active": false, "kinetic_energy": "S 67%, Sc 20%"}, {"frequency_cm-1": 197, "symmetry": "B3g", "relative_intensity": null, "raman_active": true, "kinetic_energy": "S 91%"}, {"frequency_cm-1": 198, "symmetry": "Ag", "relative_intensity": null, "raman_active": true, "kinetic_energy": "S 94%"}, {"frequency_cm-1": 198, "symmetry": "B3u (∥ a)", "relative_intensity": 0, "raman_active": false, "kinetic_energy": "S 80%"}, {"frequency_cm-1": 199, "symmetry": "Au", "relative_intensity": null, "raman_active": false, "kinetic_energy": "S 86%"}, {"frequency_cm-1": 199, "symmetry": "B1u (∥ c)", "relative_intensity": 14, "raman_active": false, "kinetic_energy": "S 81%, Sc 16%", "motion": "stretches Sc–S"}, {"frequency_cm-1": 199, "symmetry": "B1g", "relative_intensity": null, "raman_active": true, "kinetic_energy": "S 92%"}, {"frequency_cm-1": 202, "symmetry": "B2u (∥ b)", "relative_intensity": 39, "raman_active": false, "kinetic_energy": "S 81%"}, {"frequency_cm-1": 203, "symmetry": "B3g", "relative_intensity": null, "raman_active": true, "kinetic_energy": "S 99%"}, {"frequency_cm-1": 204, "symmetry": "B2g", "relative_intensity": null, "raman_active": true, "kinetic_energy": "S 96%"}, {"frequency_cm-1": 205, "symmetry": "B3u (∥ a)", "relative_intensity": 11, "raman_active": false, "kinetic_energy": "S 76%"}, {"frequency_cm-1": 206, "symmetry": "Au", "relative_intensity": null, "raman_active": false, "kinetic_energy": "S 87%"}, {"frequency_cm-1": 207, "symmetry": "B1u (∥ c)", "relative_intensity": 9, "raman_active": false, "kinetic_energy": "S 93%"}, {"frequency_cm-1": 207, "symmetry": "B3g", "relative_intensity": null, "raman_active": true, "kinetic_energy": "S 91%"}, {"frequency_cm-1": 209, "symmetry": "B2g", "relative_intensity": null, "raman_active": true, "kinetic_energy": "S 97%"}, {"frequency_cm-1": 214, "symmetry": "B3g", "relative_intensity": null, "raman_active": true, "kinetic_energy": "S 99%"}, {"frequency_cm-1": 214, "symmetry": "Au", "relative_intensity": null, "raman_active": false, "kinetic_energy": "S 89%", "motion": "stretches Sc–S"}, {"frequency_cm-1": 214, "symmetry": "B2g", "relative_intensity": null, "raman_active": true, "kinetic_energy": "S 98%"}, {"frequency_cm-1": 215, "symmetry": "Ag", "relative_intensity": null, "raman_active": true, "kinetic_energy": "S 93%"}, {"frequency_cm-1": 215, "symmetry": "B3u (∥ a)", "relative_intensity": 2, "raman_active": false, "kinetic_energy": "S 74%, Sc 21%"}, {"frequency_cm-1": 216, "symmetry": "B1u (∥ c)", "relative_intensity": 0, "raman_active": false, "kinetic_energy": "S 85%", "motion": "stretches Sc–S"}, {"frequency_cm-1": 222, "symmetry": "B2u (∥ b)", "relative_intensity": 0, "raman_active": false, "kinetic_energy": "S 87%"}, {"frequency_cm-1": 224, "symmetry": "Ag", "relative_intensity": null, "raman_active": true, "kinetic_energy": "S 86%"}, {"frequency_cm-1": 225, "symmetry": "B1g", "relative_intensity": null, "raman_active": true, "kinetic_energy": "S 95%"}, {"frequency_cm-1": 225, "symmetry": "B3u (∥ a)", "relative_intensity": 0, "raman_active": false, "kinetic_energy": "S 89%"}, {"frequency_cm-1": 233, "symmetry": "B2u (∥ b)", "relative_intensity": 0, "raman_active": false, "kinetic_energy": "S 87%"}, {"frequency_cm-1": 233, "symmetry": "B1u (∥ c)", "relative_intensity": 3, "raman_active": false, "kinetic_energy": "S 95%"}, {"frequency_cm-1": 234, "symmetry": "Au", "relative_intensity": null, "raman_active": false, "kinetic_energy": "S 94%"}, {"frequency_cm-1": 234, "symmetry": "B2g", "relative_intensity": null, "raman_active": true, "kinetic_energy": "S 97%"}, {"frequency_cm-1": 234, "symmetry": "B3g", "relative_intensity": null, "raman_active": true, "kinetic_energy": "S 96%"}, {"frequency_cm-1": 241, "symmetry": "B3u (∥ a)", "relative_intensity": 0, "raman_active": false, "kinetic_energy": "S 70%, Sc 20%"}, {"frequency_cm-1": 242, "symmetry": "B2u (∥ b)", "relative_intensity": 10, "raman_active": false, "kinetic_energy": "S 57%, Sc 40%"}, {"frequency_cm-1": 242, "symmetry": "Ag", "relative_intensity": null, "raman_active": true, "kinetic_energy": "S 98%"}, {"frequency_cm-1": 243, "symmetry": "B2u (∥ b)", "relative_intensity": 7, "raman_active": false, "kinetic_energy": "S 78%, Sc 21%"}, {"frequency_cm-1": 248, "symmetry": "Ag", "relative_intensity": null, "raman_active": true, "kinetic_energy": "S 97%"}, {"frequency_cm-1": 250, "symmetry": "B1g", "relative_intensity": null, "raman_active": true, "kinetic_energy": "S 97%"}, {"frequency_cm-1": 257, "symmetry": "B1g", "relative_intensity": null, "raman_active": true, "kinetic_energy": "S 95%"}, {"frequency_cm-1": 259, "symmetry": "B3u (∥ a)", "relative_intensity": 23, "raman_active": false, "kinetic_energy": "S 67%, Sc 29%"}, {"frequency_cm-1": 262, "symmetry": "B2u (∥ b)", "relative_intensity": 0, "raman_active": false, "kinetic_energy": "S 75%, Sc 19%", "motion": "stretches Sc–S"}, {"frequency_cm-1": 264, "symmetry": "B1g", "relative_intensity": null, "raman_active": true, "kinetic_energy": "S 88%"}, {"frequency_cm-1": 269, "symmetry": "B3u (∥ a)", "relative_intensity": 4, "raman_active": false, "kinetic_energy": "S 57%, Sc 40%", "motion": "stretches Sc–S"}, {"frequency_cm-1": 281, "symmetry": "B3u (∥ a)", "relative_intensity": 0, "raman_active": false, "kinetic_energy": "S 94%"}, {"frequency_cm-1": 281, "symmetry": "Ag", "relative_intensity": null, "raman_active": true, "kinetic_energy": "S 98%"}, {"frequency_cm-1": 288, "symmetry": "B2u (∥ b)", "relative_intensity": 0, "raman_active": false, "kinetic_energy": "S 60%, Sc 38%", "motion": "stretches Sc–S"}, {"frequency_cm-1": 292, "symmetry": "Ag", "relative_intensity": null, "raman_active": true, "kinetic_energy": "S 100%"}, {"frequency_cm-1": 293, "symmetry": "B1g", "relative_intensity": null, "raman_active": true, "kinetic_energy": "S 95%"}, {"frequency_cm-1": 294, "symmetry": "B1g", "relative_intensity": null, "raman_active": true, "kinetic_energy": "S 94%"}, {"frequency_cm-1": 295, "symmetry": "B3u (∥ a)", "relative_intensity": 19, "raman_active": false, "kinetic_energy": "Sc 49%, S 49%", "motion": "stretches Sc–S"}, {"frequency_cm-1": 299, "symmetry": "Ag", "relative_intensity": null, "raman_active": true, "kinetic_energy": "S 97%"}, {"frequency_cm-1": 300, "symmetry": "B2u (∥ b)", "relative_intensity": 16, "raman_active": false, "kinetic_energy": "S 61%, Sc 29%", "motion": "stretches Sc–S"}, {"frequency_cm-1": 312, "symmetry": "B1g", "relative_intensity": null, "raman_active": true, "kinetic_energy": "S 88%"}, {"frequency_cm-1": 322, "symmetry": "B2u (∥ b)", "relative_intensity": 1, "raman_active": false, "kinetic_energy": "S 67%, Sc 30%", "motion": "stretches Sc–S"}, {"frequency_cm-1": 323, "symmetry": "B3u (∥ a)", "relative_intensity": 3, "raman_active": false, "kinetic_energy": "S 59%, Sc 35%", "motion": "stretches Sc–S"}, {"frequency_cm-1": 355, "symmetry": "Ag", "relative_intensity": null, "raman_active": true, "kinetic_energy": "S 97%", "motion": "stretches Sc–S"}, {"frequency_cm-1": 357, "symmetry": "B1g", "relative_intensity": null, "raman_active": true, "kinetic_energy": "S 97%", "motion": "stretches Sc–S"}, {"frequency_cm-1": 378, "symmetry": "B2u (∥ b)", "relative_intensity": 8, "raman_active": false, "kinetic_energy": "S 59%, Sc 40%", "motion": "stretches Sc–S"}, {"frequency_cm-1": 384, "symmetry": "B3u (∥ a)", "relative_intensity": 9, "raman_active": false, "kinetic_energy": "S 60%, Sc 38%", "motion": "stretches Sc–S"}]}, "ground_state": {"method": "r²SCAN", "program": "dft", "energy_above_hull_meV_per_atom": 2, "magnetic_order": "none"}, "notes_on_the_results": {"notes": ["The Born charges, as means over directions and each element's atoms, are 4.18 for La, 3.91 for Sc and −2.74 for S. A line's dipole needn't follow from the mean Born charges, since their principal values run from 2.97 to 4.77 for Sc and from −3.72 to −1.97 for S.", "The remaining notes are on the crystal's structure and ground state.", "Learned potentials relaxed some other structures of this formula and put them higher, and DFT didn't calculate them, so one may still be lower.", "At its size, the gap in r²SCAN is typically 20 to 40% too narrow, by our tests, and can be under half the real one."]}, "run_times": {"this_property": ["r²SCAN DFPT Γ-point phonons, permittivity and Born charges with their ground state (40 atoms, 28 k-points, further k-points of its own for the field's response): 9.3 min on 16 vCPUs (Intel Xeon)."]}}